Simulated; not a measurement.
{"series": "Adsorption of the compounds MMe3 on hydroxylated bixbyite In₂O₃(111), with 3.4 bridging OH per nm²", "what_changes": "the central atom M", "about": "These values are gathered from the members' own records, and the series may have further members that aren't given here. A pair of members is compared in the methods that have both. The methods disagree on it if two put it in opposite orders, each by more than any stated margin, and it's otherwise too close to tell if one is within that margin. Signs are counted likewise. A percentage is null where the mean size is within the margin. Agreement between methods doesn't show that they're right.", "quantities": [{"quantity": "adsorption energy, in eV", "methods_and_checks": ["Plane-wave PAW DFT, with one adsorbate in a periodic slab's cell. A learned potential proposed the poses, r²SCAN+rVV10 relaxed the best, and the other functionals took its lowest structure, which they relaxed again on metals and left as it was elsewhere, so another form may be lower in them. Each value is for the lowest structure found in which the adsorbate stays whole, counted from the clean slab and the free adsorbate, and is negative for binding. A member that reacted in every start, or in effect in its lowest structure, is missing. Reactions weren't searched for and no barrier was calculated, so a member with no remark on a lower product may be only metastable too. Members can also differ in their cell, as each one's coverage shows, and unlike surfaces in their slab's thickness and in how fully they're ended."], "members": [{"member": "AlMe3", "note": "0.6 per nm²; Al bonded to the surface's O at 1.84 Å; counted from the monomer, though its vapour can be largely dimers; the search also met a lower product of a reaction, at -2.59 eV in r²SCAN+rVV10; that product may have a partly filled band, so its energy may depend more than usual on the coverage; its class is unchecked against measurements; its own record has a doubt", "r²SCAN+rVV10": -2.19, "rev-vdW-DF2": -1.73, "RPBE-D3": -1.59, "HSE06-D3": -2.24, "ωB97M-V": -2.2}, {"member": "GaMe3", "note": "0.6 per nm²; Ga bonded to the surface's O at 2.04 Å; the search also met a lower product of a reaction, at -1.67 eV in r²SCAN+rVV10; that product may have a partly filled band, so its energy may depend more than usual on the coverage; its class is unchecked against measurements; its own record has a doubt", "r²SCAN+rVV10": -1.54, "rev-vdW-DF2": -1.14, "RPBE-D3": -1.01, "HSE06-D3": -1.56, "ωB97M-V": -1.54}, {"member": "InMe3", "note": "0.6 per nm²; In bonded to the surface's O at 2.27 Å; the search also met a lower product of a reaction, at -1.67 eV in r²SCAN+rVV10; that product may have a partly filled band, so its energy may depend more than usual on the coverage; its class is unchecked against measurements; its own record has a doubt", "r²SCAN+rVV10": -1.56, "rev-vdW-DF2": -1.17, "RPBE-D3": -1.05, "HSE06-D3": -1.59, "ωB97M-V": -1.57}], "agreement": {"margin": 0.05, "all methods": {"on_each_member's_sign": {"agree": 3, "disagree": 0}, "on_each_pair's_order": {"agree": 2, "disagree": 0, "too_close_to_tell": 1}}, "rev-vdW-DF2 against r²SCAN+rVV10": {"on_each_member's_sign": {"agree": 3, "disagree": 0}, "on_each_pair's_order": {"agree": 2, "disagree": 0, "too_close_to_tell": 1}, "mean_difference": 0.417, "mean_absolute_difference_as_percent_of_the_mean_size": 23.6, "mean_absolute_difference_in_changes_between_members_as_percent_of_their_mean_size": 10.8}, "RPBE-D3 against r²SCAN+rVV10": {"on_each_member's_sign": {"agree": 3, "disagree": 0}, "on_each_pair's_order": {"agree": 2, "disagree": 0, "too_close_to_tell": 1}, "mean_difference": 0.547, "mean_absolute_difference_as_percent_of_the_mean_size": 31.0, "mean_absolute_difference_in_changes_between_members_as_percent_of_their_mean_size": 13.8}, "HSE06-D3 against r²SCAN+rVV10": {"on_each_member's_sign": {"agree": 3, "disagree": 0}, "on_each_pair's_order": {"agree": 2, "disagree": 0, "too_close_to_tell": 1}, "mean_difference": -0.0333, "mean_absolute_difference_as_percent_of_the_mean_size": 1.9, "mean_absolute_difference_in_changes_between_members_as_percent_of_their_mean_size": 4.6}, "ωB97M-V against r²SCAN+rVV10": {"on_each_member's_sign": {"agree": 3, "disagree": 0}, "on_each_pair's_order": {"agree": 2, "disagree": 0, "too_close_to_tell": 1}, "mean_difference": -0.00667, "mean_absolute_difference_as_percent_of_the_mean_size": 0.4, "mean_absolute_difference_in_changes_between_members_as_percent_of_their_mean_size": 1.5}}}]}